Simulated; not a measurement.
{"formula": "Ba5GaAt5", "space_group": "C2/m", "property": "Bader charges", "method": {"name": "r²SCAN+rVV10, with Bader's analysis of the density", "program": "our DFT code", "known_error": "In our tests on over 100 crystals, our DFT code's and VASP's mean charges of an element differed by 0.01 e in the median, and by about 0.3 e at most, in perchlorates, where our DFT code's match a calculation with all the electrons."}, "notes": ["A Bader charge is not an oxidation state: in a salt it's usually smaller, and in an alloy it also counts how the atoms share the space.", "Our own script averages the atoms' charges, and gives any maximum of the density on a bond between two like atoms of a non-metal or metalloid to those atoms.", "Electrons between the atoms, as in an electride, count as an atom's unless the density has a maximum there.", "The values leave out spin–orbit coupling.", "The remaining notes are on the crystal's structure and ground state.", "Nearly all the compounds of At from which the hull is built are copies of like elements' compounds, so a missing competing phase is likelier than usual.", "Spin–orbit coupling, left out unless a result names it, is strong in At. In our r²SCAN tests it raised four astatides' formation energies by 0.2 eV per At atom, lowered KAtF₄'s by as much, and narrowed the astatides' gaps by up to 0.9 eV."], "caution": "The crystal's structure or ground state is in some doubt; see the notes after the results.", "structure": {"cell": {"a": 16.187, "b": 7.071, "c": 10.14, "beta": 109.38}, "sites": [["Ba", "2a", 0, 0, 0], ["Ba", "4i", 0.3504, 0, 0.1489], ["Ba", "4i", 0.3511, 0, 0.6937], ["Ga", "2b", 0, 0.5, 0], ["At", "2d", 0, 0.5, 0.5], ["At", "4i", 0.1636, 0, 0.817], ["At", "4i", 0.1858, 0, 0.3375]], "relaxed_in": "r²SCAN+rVV10", "starting_structure": "a guess, made by putting other elements into another crystal's structure, with its cell estimated from like compounds, by learned potentials and a fit to DFT's volumes"}, "values": {"mean_charges_e": {"Ba": 1.27, "Ga": -2.25, "At": -0.82}, "mean_basin_volumes_Å3": {"Ba": 32.7, "Ga": 60.2, "At": 62.5}}, "ground_state": {"method": "r²SCAN+rVV10", "program": "our DFT code", "energy_above_hull_meV_per_atom": 21, "magnetic_order": "none"}, "notes_on_the_results": {"notes": ["The basins leave out 2% of the cell, where the density is under 0.001 electrons per bohr³.", "The remaining notes are on the crystal's structure and ground state.", "The ground state's bands, in r²SCAN+rVV10, touch or overlap only slightly, and that functional can close a real gap."]}, "run_times": {"this_property": ["Our DFT code, r²SCAN+rVV10 single point with Bader charges (11 atoms, 200 k-points): 56 s on 16 vCPUs (Intel Xeon)."]}}